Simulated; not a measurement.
{"series": "Selective deposition: each precursor on a layer of AcOH [acetic acid] on amorphous Ta₂O₅ with 4.7 OH per nm²", "what_changes": "the precursor", "about": "These values are gathered from the members' own records, and the series may have further members that aren't given here. A pair of members is compared in the methods that have both. The methods disagree on it if two put it in opposite orders, each by more than any stated margin, and it's otherwise too close to tell if one is within that margin. Signs are counted likewise. A percentage is null where the mean size is within the margin. Agreement between methods doesn't show that they're right.", "quantities": [{"quantity": "the whole precursor's adsorption energy on the full layer, in eV", "methods_and_checks": ["Plane-wave PAW DFT on slabs in the DFT code. Learned potentials proposed the structures, r²SCAN+rVV10 converged them, and any other method is a single point on those. Energies have no zero-point terms. Each member has the fastest of its searched reactions, by transition-state theory at 250 °C and 10 Pa, so the sort can change along the series. A product can fall back until its by-product leaves, or until a further step uses it up, which is assumed to take a second. An H atom that splits off an arriving molecule on a metal is assumed not to return. The layer is one packing in a small periodic cell, on an ideal slab, and a missing molecule repeats in every cell. A real layer has a range of gaps, and boundaries and dirt, and can spread aside to make room. A co-reactant can also change it, as by hydrolysing a silane's remaining ligands. So these numbers don't say whether a real film grows. No barrier in a layer has been checked against a measurement. Forty cases on layers were searched again, from another seed and with twice the effort. In r²SCAN+rVV10, 76 bound states moved by 0.06 eV on average (5% of the binding), and three were lower by 0.2 to 0.9 eV. 126 reactions' tops moved by 0.15 eV (13% of their mean distance from the gas's level): 12 were lower by 0.2 to 1.3 eV, and 14 higher by 0.2 to 1.0. So the fastest rate at 250 °C moved over a hundredfold on 17 of 75 faces. Both searches share their potentials and their rules for sites, and can miss the same path. These are calculated steps on ideal slabs, and no forecast of whether or where a film grows, even where the methods agree. A rule that we built on such steps called 22 of 50 published cases of selective deposition rightly (44%), where always saying “no selectivity” gets 25."], "members": [{"member": "Hf(NMe₂)₄ [tetrakis(dimethylamido)hafnium]", "r²SCAN+rVV10": -1.2, "rev-vdW-DF2": -0.92, "optB88-vdW": -1.41, "HSE06-D3(BJ)": -1.19}, {"member": "HfCl₄ [hafnium tetrachloride]", "r²SCAN+rVV10": -1.78, "rev-vdW-DF2": -1.53, "optB88-vdW": -1.81, "HSE06-D3(BJ)": -1.96, "ωB97M-V": -1.89}, {"member": "MoO₂Cl₂ [dichlorodioxomolybdenum]", "r²SCAN+rVV10": -1.37, "rev-vdW-DF2": -1.05, "optB88-vdW": -1.29, "HSE06-D3(BJ)": -1.42, "ωB97M-V": -1.42}, {"member": "Ru(EtCp)₂ [bis(ethylcyclopentadienyl)ruthenium]", "r²SCAN+rVV10": -0.84, "rev-vdW-DF2": -0.71, "optB88-vdW": -1.09, "HSE06-D3(BJ)": -0.91, "ωB97M-V": -0.94}, {"member": "Ru(tmm)(CO)₃ [tricarbonyl(trimethylenemethane)ruthenium]", "r²SCAN+rVV10": -0.88, "rev-vdW-DF2": -0.65, "optB88-vdW": -1.02, "HSE06-D3(BJ)": -0.89, "ωB97M-V": -0.94}]}, {"quantity": "the energy of the fastest reaction's top on the full layer, from the reactants, in eV"}, {"quantity": "the whole precursor's adsorption energy on the layer with one molecule missing, in eV", "methods_and_checks": ["Plane-wave PAW DFT on slabs in the DFT code. Learned potentials proposed the structures, r²SCAN+rVV10 converged them, and any other method is a single point on those. Energies have no zero-point terms. Each member has the fastest of its searched reactions, by transition-state theory at 250 °C and 10 Pa, so the sort can change along the series. A product can fall back until its by-product leaves, or until a further step uses it up, which is assumed to take a second. An H atom that splits off an arriving molecule on a metal is assumed not to return. The layer is one packing in a small periodic cell, on an ideal slab, and a missing molecule repeats in every cell. A real layer has a range of gaps, and boundaries and dirt, and can spread aside to make room. A co-reactant can also change it, as by hydrolysing a silane's remaining ligands. So these numbers don't say whether a real film grows. No barrier in a layer has been checked against a measurement. Forty cases on layers were searched again, from another seed and with twice the effort. In r²SCAN+rVV10, 76 bound states moved by 0.06 eV on average (5% of the binding), and three were lower by 0.2 to 0.9 eV. 126 reactions' tops moved by 0.15 eV (13% of their mean distance from the gas's level): 12 were lower by 0.2 to 1.3 eV, and 14 higher by 0.2 to 1.0. So the fastest rate at 250 °C moved over a hundredfold on 17 of 75 faces. Both searches share their potentials and their rules for sites, and can miss the same path. These are calculated steps on ideal slabs, and no forecast of whether or where a film grows, even where the methods agree. A rule that we built on such steps called 22 of 50 published cases of selective deposition rightly (44%), where always saying “no selectivity” gets 25."], "members": [{"member": "Hf(NMe₂)₄ [tetrakis(dimethylamido)hafnium]", "r²SCAN+rVV10": -1.53, "rev-vdW-DF2": -1.24, "optB88-vdW": -1.72, "HSE06-D3(BJ)": -1.52}, {"member": "HfCl₄ [hafnium tetrachloride]", "r²SCAN+rVV10": -2.04, "rev-vdW-DF2": -1.7, "optB88-vdW": -1.99, "HSE06-D3(BJ)": -2.15, "ωB97M-V": -2.24}, {"member": "MoO₂Cl₂ [dichlorodioxomolybdenum]", "r²SCAN+rVV10": -1.82, "rev-vdW-DF2": -1.46, "optB88-vdW": -1.76, "HSE06-D3(BJ)": -1.91, "ωB97M-V": -1.81}, {"member": "Ru(EtCp)₂ [bis(ethylcyclopentadienyl)ruthenium]", "r²SCAN+rVV10": -1.41, "rev-vdW-DF2": -1.23, "optB88-vdW": -1.7, "HSE06-D3(BJ)": -1.61, "ωB97M-V": -1.58}, {"member": "Ru(tmm)(CO)₃ [tricarbonyl(trimethylenemethane)ruthenium]", "r²SCAN+rVV10": -1.16, "rev-vdW-DF2": -1.0, "optB88-vdW": -1.38, "HSE06-D3(BJ)": -1.25, "ωB97M-V": -1.21}]}, {"quantity": "the energy of the fastest reaction's top on the layer with one molecule missing, from the reactants, in eV"}]}